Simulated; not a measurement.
{"formula": "Pd19Ge12", "space_group": "C2", "property": "Bader charges", "method": {"name": "r²SCAN, with Bader's analysis of the density", "program": "our DFT code", "known_error": "In our tests on over 100 crystals, our DFT code's and VASP's mean charges of an element differed by 0.01 e in the median, and by about 0.3 e at most, in perchlorates, where our DFT code's match a calculation with all the electrons."}, "notes": ["Sites are numbered by element in the order of the structure's list, and are given only where an element's atoms differ by 0.05 e or more.", "A Bader charge is not an oxidation state: in a salt it's usually smaller, and in an alloy it also counts how the atoms share the space.", "Our own script averages the atoms' charges, and gives any maximum of the density on a bond between two like atoms of a non-metal or metalloid to those atoms.", "Electrons between the atoms, as in an electride, count as an atom's unless the density has a maximum there."], "values": {"mean_charges_e": {"Pd": -0.27, "Ge": 0.44}, "charges_of_unlike_sites_e": {"Pd1": -0.26, "Pd2": -0.26, "Pd3": -0.34, "Pd4": -0.25, "Pd5": -0.25, "Pd6": -0.24, "Pd7": -0.33, "Pd8": -0.33, "Pd9": -0.24, "Pd10": -0.23}, "mean_basin_volumes_Å3": {"Pd": 16.6, "Ge": 14.6}}, "structure": {"cell": {"a": 12.213, "b": 7.033, "c": 11.445, "beta": 91.47}, "sites": [["Pd", "2a", 0, 0, 0], ["Pd", "4c", 0.0091, 0.624, 0.6287], ["Pd", "4c", 0.0113, 0.2862, 0.7928], ["Pd", "4c", 0.0531, 0.6492, 0.8853], ["Pd", "4c", 0.1316, 0.1058, 0.3721], ["Pd", "4c", 0.1385, 0.103, 0.6262], ["Pd", "4c", 0.1667, 0.769, 0.2515], ["Pd", "4c", 0.1796, 0.4593, 0.4959], ["Pd", "4c", 0.1937, 0.0282, 0.875], ["Pd", "4c", 0.2, 0.1405, 0.1222], ["Ge", "2a", 0, 0.3519, 0], ["Ge", "2b", 0, 0.2802, 0.5], ["Ge", "4c", 0.0145, 0.9367, 0.764], ["Ge", "4c", 0.1379, 0.8063, 0.4974], ["Ge", "4c", 0.1722, 0.4801, 0.7331], ["Ge", "4c", 0.1732, 0.417, 0.2676], ["Ge", "4c", 0.1817, 0.7872, 0.0333]], "relaxed_in": "r²SCAN", "starting_structure": "a guess, made by putting other elements into another crystal's structure, and relaxing or resizing it with learned potentials"}, "ground_state": {"method": "r²SCAN", "program": "our DFT code", "energy_above_hull_meV_per_atom": 72, "magnetic_order": "none"}, "run_times": {"this_property": ["Our DFT code, r²SCAN single point with Bader charges (31 atoms, 180 k-points): 3.0 min on 16 vCPUs (Intel Xeon)."]}}